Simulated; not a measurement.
{"formula": "BaGeSe3", "space_group": "P2_1/c", "property": "band gap", "method": {"name": "HSE06, without phonons or spin–orbit coupling, but for the values that name the coupling", "program": "dft", "known_error": "In our tests on 150 semiconductors to which it gave 1 to 4 eV, HSE06 missed the measured gap by 0.3 eV on average, and was up to about 1 eV too narrow in ionic ones."}, "notes": ["HSE06's band edges were sought on its k-mesh, at points where the ground state's bands lie at or near their edges, and where its own levels pointed to a narrower gap. So a place that symmetry doesn't fix is usually taken from those bands, and is only rough.", "Coordinates of k are in the reciprocal axes of the conventional cell."], "caution": "The crystal's structure or ground state is in some doubt; see the notes after the results.", "values": {"band_gap_eV": 2.5, "gap_type": "indirect", "valence_top_at": "near k = (0.03, 0.47, 0.05)", "conduction_bottom_at": "near k = (0.17, 0.23, −0.34)", "least_direct_gap_eV": 2.61, "least_direct_gap_at": "near k = (0.08, 0.42, −0.16)", "band_gap_with_spin_orbit_eV": 2.5}, "structure": {"cell": {"a": 15.626, "b": 6.057, "c": 13.96, "beta": 116.18}, "sites": [["Ba", "4e", 0.136, 0.2391, 0.1087], ["Ba", "4e", 0.3633, 0.7447, 0.4726], ["Ge", "4e", 0.0749, 0.6465, 0.3054], ["Ge", "4e", 0.4254, 0.15, 0.7323], ["Se", "4e", 0.0839, 0.2522, 0.8213], ["Se", "4e", 0.1056, 0.7474, 0.4785], ["Se", "4e", 0.1822, 0.7364, 0.2383], ["Se", "4e", 0.3191, 0.2406, 0.5589], ["Se", "4e", 0.3955, 0.2497, 0.8757], ["Se", "4e", 0.4157, 0.7489, 0.2373]], "relaxed_in": "r²SCAN+rVV10", "starting_structure": "a guess, made by putting other elements into another crystal's structure, and relaxing or resizing it with learned potentials"}, "ground_state": {"method": "r²SCAN+rVV10", "program": "dft", "energy_above_hull_meV_per_atom": 0, "band_gap_eV": 1.93, "magnetic_order": "none"}, "notes_on_the_results": {"notes": ["At their nearest, the two edges' k-points lie 0.28 Å⁻¹ apart.", "Spin–orbit coupling doesn't change the gap in r²SCAN on this structure, and so is taken not to change HSE06's.", "The remaining notes are on the crystal's structure and ground state.", "Learned potentials relaxed some other structures of this formula and put them higher, and DFT didn't calculate them, so one may still be lower."]}, "run_times": {"this_property": ["HSE06 single point with band energies (40 atoms, 9 k-points, bands at 3 k-points): 49 s on 32 vCPUs (AMD EPYC).", "r²SCAN single point, 2 runs (40 atoms): 11 s (12 k-points) and 36 s (36 k-points) on 16 vCPUs.", "r²SCAN single point with band energies, 3 runs (40 atoms, 12 k-points): from 62 s (bands at 52 k-points) to 2.7 min (bands at 75 k-points) on 16 vCPUs, summing to 5.1 min.", "r²SCAN+SOC single point with band energies (40 atoms, 12 k-points, with a search for the band edges over many further k-points): 78 s on 16 vCPUs (AMD EPYC).", "Together these used 2.4 vCPU-hours.", "Of these, the runs added for a study of the band edges with spin–orbit coupling (methods run: r²SCAN, r²SCAN+SOC) used 1.9 vCPU-hours.", "A calculation may also rest on runs that weren't added for it."]}}